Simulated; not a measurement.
{"series": "Clusters of 2 Ir atoms", "what_changes": "the substrate", "about": "These values are gathered from the members' own records, and the series may have further members that aren't given here. A pair of members is compared in the methods that have both. The methods disagree on it if two put it in opposite orders, each by more than any stated margin, and it's otherwise too close to tell if one is within that margin. Signs are counted likewise. A percentage is null where the mean size is within the margin. Agreement between methods doesn't show that they're right.", "quantities": [{"quantity": "binding per atom, against lone adatoms, in eV", "methods_and_checks": ["Slab DFT in our DFT code, on the lowest flat and heaped clusters that a search with learned potentials and DFT found. Each semilocal method relaxed those, and any hybrid's or VASP's values are single points. A positive binding is a gain. One that breaks or much stretches a bond of the slab counts as reacted, and is used only where no other was found, or where most clusters react. A cluster is heaped if an atom sits on top of others, or stands over 1.2 Å above one and clearly further from the slab, so an upright one counts. Any other is called flat, and can be tilted, puckered or even three-dimensional. Either may be a saddle. This method missed our own marks against measurements. In r²SCAN+rVV10, dimers' binding on metals had a median error of 47% (0.09 eV; always guessing the measured median gives 34%), too strong in 6 of 14, with the right sign in 10 of 11 changes over 0.1 eV. Lone atoms' binding, nearly all on metals, had a median error of 26% (0.53 eV; always guessing the measured median gives 15%), too strong in 21 of 26, with the right sign in 48 of 62 changes over 0.1 eV. Whether the flat cluster of six is the lower gave the observed wetting in 50 of 59 pairs, and wrongly said 'wets' in 9 and 'does not wet' in 0, while guessing that metals alone are wetted gets 50. No nitride, silica or passivated face was among these. The search can miss a form's lowest cluster, and the slab, its mesh or a sheet's cell can be too small. A search of twice the effort from another seed, on 25 random pairs whose surface mostly stays intact, ended over 0.1 eV lower for 8 of 129 structures and as much higher for 1 (by at most 1.2 eV, or 11% of that one's binding against free atoms). It found 6 forms that the first hadn't, and missed 3. With a denser mesh (and a metal one layer thicker) or a wider sheet, the binding per atom of 12 clusters of four against free atoms moved by at most 0.09 eV (2%). Heaped less flat moved by at most 0.11 eV (10% of its mean size), but for one case whose new search missed the lowest heap, by 2.0 eV."], "members": [{"member": "4H-SiC(0001), with one H on each top Si atom", "note": "The surface reacts, and a lower structure may well have been missed.", "r²SCAN+rVV10": 0.55, "PBEsol": 0.47, "rev-vdW-DF2": 0.63, "HSE06+D3(BJ)": 0.6}, {"member": "Ag(111)", "r²SCAN+rVV10": 1.04, "RPBE": 1.02, "PBEsol": 1.09}, {"member": "Al(111)", "note": "The surface reacts, and a lower structure may well have been missed.", "r²SCAN+rVV10": 0.28, "RPBE": 0.11, "PBEsol": 0.14}, {"member": "Co(0001)", "RPBE": 0.16, "r²SCAN+rVV10": 0.13}, {"member": "Cu(100)", "r²SCAN+rVV10": 0.55, "RPBE": 0.44, "PBEsol": 0.52}, {"member": "Cu(111)", "r²SCAN+rVV10": 0.86, "RPBE": 0.69, "PBEsol": 0.77}, {"member": "Ge(100)-(2×1), with one H on each dimer atom", "note": "The surface reacts, and a lower structure may well have been missed.", "r²SCAN+rVV10": 0.63, "PBEsol": 0.58, "rev-vdW-DF2": 0.37, "HSE06+D3(BJ)": 0.78}, {"member": "Ir(111)", "r²SCAN+rVV10": 0.38, "RPBE": 0.34, "PBEsol": 0.43}, {"member": "Mo(110)", "r²SCAN+rVV10": 0.03, "RPBE": -0.02, "PBEsol": 0.06}, {"member": "Mo(110), with half a layer of O in threefold hollows (2×1)", "note": "The surface reacts, and a lower structure may well have been missed.", "r²SCAN+rVV10": 0.2, "RPBE": 0.11, "PBEsol": 0.22}, {"member": "Pt(111)", "note": "Its own record lists doubts.", "r²SCAN+rVV10": 0.49, "RPBE": 0.44, "PBEsol": 0.6}, {"member": "Rh(111)", "note": "Its own record lists doubts.", "PBEsol": 0.54, "r²SCAN+rVV10": 0.44, "RPBE": 0.43}, {"member": "Ru(0001)", "r²SCAN+rVV10": 0.21, "RPBE": 0.16, "PBEsol": 0.24}, {"member": "Ru(0001), with a full layer of H in fcc hollows", "note": "The surface reacts, and a lower structure may well have been missed.", "r²SCAN+rVV10": 0.52, "RPBE": 0.42, "PBEsol": 0.53}, {"member": "Ru(0001), with a quarter layer of O in hcp hollows (2×2)", "note": "The surface reacts, and a lower structure may well have been missed.", "r²SCAN+rVV10": 0.35, "RPBE": 0.02, "PBEsol": 0.32}, {"member": "Si(100)-(2×1), with one Cl on each dimer atom", "note": "The cluster that the energies use lies wholly beneath the slab's top layer, so they say nothing of how the metal binds to this surface or wets it. The surface reacts, and a lower structure may well have been missed.", "r²SCAN+rVV10": 0.75, "PBEsol": 0.73, "rev-vdW-DF2": 0.75, "HSE06+D3(BJ)": 0.82}, {"member": "Si(100)-(2×1), with one H on each dimer atom", "note": "The cluster that the energies use lies wholly beneath the slab's top layer, so they say nothing of how the metal binds to this surface or wets it. The surface reacts, and a lower structure may well have been missed.", "r²SCAN+rVV10": 0.22, "PBEsol": 0.22, "rev-vdW-DF2": 0.27, "HSE06+D3(BJ)": 0.33}, {"member": "Si(100)-(2×1), with one OH and one H on each dimer, and every OH on the same side of the row", "note": "The cluster that the energies use lies wholly beneath the slab's top layer, so they say nothing of how the metal binds to this surface or wets it. The surface reacts, and a lower structure may well have been missed.", "r²SCAN+rVV10": 0.22, "PBEsol": 0.14, "rev-vdW-DF2": 0.42, "HSE06+D3(BJ)": 0.35}, {"member": "Si(111), with one H on each top Si atom", "note": "The surface reacts, and a lower structure may well have been missed.", "r²SCAN+rVV10": 0.59, "PBEsol": 0.5, "rev-vdW-DF2": 0.67, "HSE06+D3(BJ)": 0.63}, {"member": "Ta(110)", "r²SCAN+rVV10": -0.18, "PBEsol": -0.14}, {"member": "Ti(0001)", "note": "Its own record lists doubts.", "PBEsol": -0.12, "r²SCAN+rVV10": 0.07}, {"member": "TiN(111), with a full layer of F in the places of the next N", "note": "The surface reacts, and a lower structure may well have been missed.", "r²SCAN+rVV10": 0.12, "RPBE": 0.14, "PBEsol": 0.21}, {"member": "TiN(111), with a full layer of NH in the places of the next N", "note": "A reacted structure lies 2.8 eV lower in r²SCAN+rVV10. Its own record lists doubts.", "r²SCAN+rVV10": 0.43, "RPBE": 0.62, "PBEsol": -0.02}, {"member": "TiN(111), with a full layer of O in the places of the next N", "note": "A reacted structure lies 1.4 eV lower in r²SCAN+rVV10. Its own record lists doubts.", "r²SCAN+rVV10": 1.49, "PBEsol": 1.49}, {"member": "TiN(111), with a full layer of O in the places of the next N, and H on one O in three", "note": "A reacted structure lies 3.1 eV lower in r²SCAN+rVV10. Its own record lists doubts.", "r²SCAN+rVV10": 1.66}, {"member": "W(110)", "r²SCAN+rVV10": 0.01, "RPBE": -0.03, "PBEsol": 0.03}, {"member": "W(110), with half a layer of O in threefold hollows (2×1)", "note": "The surface reacts, and a lower structure may well have been missed.", "r²SCAN+rVV10": 0.08, "RPBE": 0.02, "PBEsol": 0.07}, {"member": "a free monolayer of MoS₂, with one top S in 16 missing", "note": "The lone adatom sits in the cell's one vacancy, so a binding against lone adatoms or smaller clusters sets one cluster on one vacancy against parts that each have their own. It's far weaker than the binding of an atom that arrives over the perfect sheet, and a negative value doesn't mean that the atoms repel. Its own record lists doubts.", "r²SCAN+rVV10": -0.41, "PBEsol": -0.19, "rev-vdW-DF2": -0.32, "HSE06+D3(BJ)": -0.62}, {"member": "bare AlN(10-10)", "r²SCAN+rVV10": 1.02, "PBEsol": 1.0, "rev-vdW-DF2": 1.05, "HSE06+D3(BJ)": 0.9}, {"member": "bare C54-TiSi₂(001)", "note": "The surface reacts, and a lower structure may well have been missed.", "r²SCAN+rVV10": -0.29, "RPBE": -0.12, "PBEsol": -0.03}, {"member": "bare CoSi₂(111), ending in a Si–Co–Si trilayer", "note": "The surface reacts, and a lower structure may well have been missed.", "r²SCAN+rVV10": -0.87, "RPBE": -0.65}, {"member": "bare GaN(10-10)", "r²SCAN+rVV10": 1.02, "PBEsol": 1.18, "rev-vdW-DF2": 1.09, "HSE06+D3(BJ)": 0.93}, {"member": "bare Ge(100), with buckled dimers (p(2×2))", "note": "The surface reacts, and a lower structure may well have been missed.", "r²SCAN+rVV10": 0.01, "PBEsol": -0.03, "rev-vdW-DF2": 0.01, "HSE06+D3(BJ)": 0.17}, {"member": "bare InP(110)", "note": "The surface reacts, and a lower structure may well have been missed.", "r²SCAN+rVV10": 0.41, "PBEsol": 0.42, "rev-vdW-DF2": 0.25, "HSE06+D3(BJ)": 0.54}, {"member": "bare IrO₂(110)", "note": "Its own record lists doubts.", "r²SCAN+rVV10": 0.99, "RPBE": 0.97, "PBEsol": 1.16}, {"member": "bare MgO(100)", "r²SCAN+rVV10": 1.24, "PBEsol": 1.41, "rev-vdW-DF2": 1.3, "HSE06+D3(BJ)": 1.04}, {"member": "bare NiAl(110)", "r²SCAN+rVV10": 0.22, "RPBE": 0.21}, {"member": "bare NiSi(010), in the setting Pnma, whose b is the shortest axis", "note": "The surface reacts, and a lower structure may well have been missed.", "r²SCAN+rVV10": -0.1, "RPBE": 0.05}, {"member": "bare RuAl(110)", "note": "Its own record lists doubts.", "PBEsol": 0.39, "r²SCAN+rVV10": 0.42, "RPBE": 0.4}, {"member": "bare RuO₂(110)", "note": "A reacted structure lies 1.0 eV lower in PBEsol. Its own record lists doubts.", "PBEsol": 0.82, "r²SCAN+rVV10": 0.75, "RPBE": 0.48}, {"member": "bare Si(100), with buckled dimers (p(2×2))", "note": "The surface reacts, and a lower structure may well have been missed.", "r²SCAN+rVV10": 0.05, "rev-vdW-DF2": 0.02, "HSE06+D3(BJ)": 0.13}, {"member": "bare TaC(100)", "r²SCAN+rVV10": 0.55, "RPBE": 0.42, "PBEsol": 0.56}, {"member": "bare TiC(100)", "r²SCAN+rVV10": 0.53, "PBEsol": 0.52}, {"member": "bare TiN(100)", "r²SCAN+rVV10": 0.48, "RPBE": 0.42, "PBEsol": 0.58}, {"member": "bare TiN(111), ending in Ti", "note": "Its own record lists doubts.", "PBEsol": -0.03, "r²SCAN+rVV10": 0.03, "RPBE": -0.06}, {"member": "bare WC(0001), ending in W", "r²SCAN+rVV10": 0.01, "RPBE": -0.03, "PBEsol": 0.02}, {"member": "bare ZrN(100)", "note": "Its own record lists doubts.", "r²SCAN+rVV10": 0.29, "RPBE": 0.28, "PBEsol": 0.47}, {"member": "bare hexagonal La₂O₃(0001)", "note": "The surface reacts, and a lower structure may well have been missed.", "r²SCAN+rVV10": 1.07, "PBEsol": 1.15, "rev-vdW-DF2": 1.15, "HSE06+D3(BJ)": 0.96}, {"member": "bare monoclinic HfO₂(-111)", "note": "In rev-vdW-DF2 its lone adatom is another, from a wider search. Its own record lists doubts.", "r²SCAN+rVV10": 1.22, "rev-vdW-DF2": 1.24, "HSE06+D3(BJ)": 1.1}, {"member": "bare monoclinic WO₃(001)", "note": "Its own record lists doubts.", "r²SCAN+rVV10": 0.34, "PBEsol": 0.32, "rev-vdW-DF2": 0.35, "HSE06+D3(BJ)": 0.35}, {"member": "bare monoclinic ZrO₂(-111)", "note": "Its own record lists doubts.", "r²SCAN+rVV10": 1.11, "PBEsol": 1.08, "rev-vdW-DF2": 1.12, "HSE06+D3(BJ)": 1.03}, {"member": "bare rutile TiO₂(110)", "r²SCAN+rVV10": 1.32, "HSE06+D3(BJ)": 1.31}, {"member": "bare tetragonal W₂N(001), of the β-Mo₂N type", "note": "The surface reacts, and a lower structure may well have been missed.", "PBEsol": 0.05, "r²SCAN+rVV10": 0.01, "RPBE": -0.08}, {"member": "bare wurtzite ZnO(10-10)", "note": "A reacted structure lies 1.2 eV lower in r²SCAN+rVV10. Its own record lists doubts.", "r²SCAN+rVV10": 1.31, "PBEsol": 1.42, "rev-vdW-DF2": 1.3, "HSE06+D3(BJ)": 1.16}, {"member": "bare α-Al₂O₃(0001)", "note": "Its flat form's atoms differ in height by 1.3 Å, so that form isn't a level layer.", "r²SCAN+rVV10": 1.59, "PBEsol": 1.77, "rev-vdW-DF2": 1.63, "HSE06+D3(BJ)": 1.4}, {"member": "bare α-MoO₃(010)", "note": "Its own record lists doubts.", "r²SCAN+rVV10": 0.31, "PBEsol": 0.44, "rev-vdW-DF2": 0.36, "HSE06+D3(BJ)": 0.09}, {"member": "bare β-Mo₂N(001)", "note": "A reacted structure lies 1.6 eV lower in PBEsol. Its own record lists doubts.", "PBEsol": -0.33, "r²SCAN+rVV10": -0.35, "RPBE": -0.5}, {"member": "bare β-Si₃N₄(0001)", "r²SCAN+rVV10": 0.38, "PBEsol": 0.33, "rev-vdW-DF2": 0.4, "HSE06+D3(BJ)": 0.3}, {"member": "fluorinated α-Al₂O₃(0001), with 15.3 bridging F per nm²", "r²SCAN+rVV10": 2.03, "PBEsol": 2.74, "rev-vdW-DF2": 2.42, "HSE06+D3(BJ)": 1.63}, {"member": "graphene", "note": "In PBEsol its lone adatom is another, from a wider search.", "r²SCAN+rVV10": 1.59, "PBEsol": 1.69, "rev-vdW-DF2": 1.65}, {"member": "hydroxylated monoclinic HfO₂(-111), with 2.3 terminal OH and 2.3 bridging OH per nm²", "note": "The surface reacts, and a lower structure may well have been missed.", "r²SCAN+rVV10": 0.31, "PBEsol": 0.5, "rev-vdW-DF2": 0.39, "HSE06+D3(BJ)": 0.26}, {"member": "hydroxylated α-Al₂O₃(0001), with 15.3 bridging OH per nm²", "note": "Its own record lists doubts.", "r²SCAN+rVV10": 1.64, "PBEsol": 1.82, "rev-vdW-DF2": 1.71, "HSE06+D3(BJ)": 1.39}, {"member": "monolayer 1T-HfS₂", "note": "The surface reacts, and a lower structure may well have been missed.", "r²SCAN+rVV10": 1.14, "PBEsol": 1.01, "rev-vdW-DF2": 1.07, "HSE06+D3(BJ)": 1.13}, {"member": "monolayer 1T-PtSe₂", "note": "Its flat form's atoms differ in height by 1.5 Å, so that form isn't a level layer. A reacted structure lies 1.8 eV lower in r²SCAN+rVV10. Its own record lists doubts.", "r²SCAN+rVV10": 0.75, "PBEsol": 0.73, "HSE06+D3(BJ)": 0.84}, {"member": "monolayer 1T-SnS₂", "note": "The surface reacts, and a lower structure may well have been missed.", "r²SCAN+rVV10": 0.85, "PBEsol": 0.8, "rev-vdW-DF2": 0.73, "HSE06+D3(BJ)": 0.94}, {"member": "monolayer MoSe₂", "note": "Its flat form's atoms differ in height by 0.9 Å, so that form isn't a level layer. A reacted structure lies 2.9 eV lower in r²SCAN+rVV10. Its own record lists doubts.", "r²SCAN+rVV10": 0.45, "PBEsol": 0.29, "rev-vdW-DF2": 0.4, "HSE06+D3(BJ)": 0.32}, {"member": "monolayer MoS₂", "note": "A reacted structure lies 1.2 eV lower in r²SCAN+rVV10. Its own record lists doubts.", "r²SCAN+rVV10": 0.6, "PBEsol": 0.68, "rev-vdW-DF2": 0.64, "HSE06+D3(BJ)": 0.57}, {"member": "monolayer MoTe₂", "note": "A reacted structure lies 2.2 eV lower in r²SCAN+rVV10. Its own record lists doubts.", "r²SCAN+rVV10": 0.2, "PBEsol": 0.25, "rev-vdW-DF2": 0.27, "HSE06+D3(BJ)": 0.12}, {"member": "monolayer WSe₂", "note": "Its flat form's atoms differ in height by 1.0 Å, so that form isn't a level layer. A reacted structure lies 2.5 eV lower in r²SCAN+rVV10. Its own record lists doubts.", "r²SCAN+rVV10": 0.66, "PBEsol": 0.45, "rev-vdW-DF2": 0.58, "HSE06+D3(BJ)": 0.47}, {"member": "monolayer WS₂", "note": "Its flat form's atoms differ in height by 0.9 Å, so that form isn't a level layer. A reacted structure lies 2.2 eV lower in r²SCAN+rVV10. Its own record lists doubts.", "r²SCAN+rVV10": 0.49, "PBEsol": 0.33, "rev-vdW-DF2": 0.44, "HSE06+D3(BJ)": 0.37}, {"member": "monolayer h-BN", "note": "In rev-vdW-DF2 its lone adatom is another, from a wider search.", "r²SCAN+rVV10": 1.6, "PBEsol": 1.64, "rev-vdW-DF2": 1.65, "HSE06+D3(BJ)": 1.54}, {"member": "α-cristobalite SiO₂(101) with 2.4 OSiMe₃ and 2.4 OH per nm²", "note": "A reacted structure lies 2.4 eV lower in r²SCAN+rVV10. Its own record lists doubts.", "r²SCAN+rVV10": 1.0, "PBEsol": 0.72, "rev-vdW-DF2": 1.07, "HSE06+D3(BJ)": 0.85}, {"member": "α-cristobalite SiO₂(101) with 4.9 Cl per nm²", "note": "A reacted structure lies 2.7 eV lower in r²SCAN+rVV10. Its own record lists doubts.", "r²SCAN+rVV10": 1.13, "HSE06+D3(BJ)": 0.84}, {"member": "α-cristobalite SiO₂(101) with 4.9 F per nm²", "note": "A reacted structure lies 0.8 eV lower in r²SCAN+rVV10. Its own record lists doubts.", "r²SCAN+rVV10": 1.67, "PBEsol": 1.54, "HSE06+D3(BJ)": 1.55}, {"member": "α-cristobalite SiO₂(101) with 4.9 NH₂ per nm²", "note": "A reacted structure lies 1.1 eV lower in r²SCAN+rVV10. Its own record lists doubts.", "r²SCAN+rVV10": 0.36, "PBEsol": 0.4, "rev-vdW-DF2": 0.38, "HSE06+D3(BJ)": 0.17}, {"member": "α-cristobalite SiO₂(101) with 4.9 Si–CH₃ per nm²", "note": "Its flat form's atoms differ in height by 0.9 Å, so that form isn't a level layer. A reacted structure lies 2.3 eV lower in r²SCAN+rVV10. Its own record lists doubts.", "r²SCAN+rVV10": 2.0, "PBEsol": 2.62, "rev-vdW-DF2": 2.43, "HSE06+D3(BJ)": 1.74}, {"member": "α-cristobalite SiO₂(101) with 4.9 Si–H per nm²", "note": "The surface reacts, and a lower structure may well have been missed.", "r²SCAN+rVV10": 1.13, "PBEsol": 1.34, "rev-vdW-DF2": 1.29, "HSE06+D3(BJ)": 1.05}, {"member": "α-cristobalite SiO₂(101) with 4.9 single silanols per nm²", "note": "Its flat form's atoms differ in height by 0.9 Å, so that form isn't a level layer. A reacted structure lies 0.9 eV lower in r²SCAN+rVV10. Its own record lists doubts.", "r²SCAN+rVV10": 1.54, "PBEsol": 1.28, "rev-vdW-DF2": 1.56, "HSE06+D3(BJ)": 1.43}, {"member": "β-Si₃N₄(10-10) with 4.5 NH₂ and 4.5 NH per nm²", "note": "A reacted structure lies 1.0 eV lower in r²SCAN+rVV10. Its own record lists doubts.", "r²SCAN+rVV10": 0.97, "PBEsol": 0.7, "rev-vdW-DF2": 1.08, "HSE06+D3(BJ)": 0.72}]}, {"quantity": "energy per atom over the bulk metal, in eV", "methods_and_checks": ["Slab DFT in our DFT code, on the lowest flat and heaped clusters that a search with learned potentials and DFT found. Each semilocal method relaxed those, and any hybrid's or VASP's values are single points. A positive binding is a gain. One that breaks or much stretches a bond of the slab counts as reacted, and is used only where no other was found, or where most clusters react. A cluster is heaped if an atom sits on top of others, or stands over 1.2 Å above one and clearly further from the slab, so an upright one counts. Any other is called flat, and can be tilted, puckered or even three-dimensional. Either may be a saddle. This method missed our own marks against measurements. In r²SCAN+rVV10, dimers' binding on metals had a median error of 47% (0.09 eV; always guessing the measured median gives 34%), too strong in 6 of 14, with the right sign in 10 of 11 changes over 0.1 eV. Lone atoms' binding, nearly all on metals, had a median error of 26% (0.53 eV; always guessing the measured median gives 15%), too strong in 21 of 26, with the right sign in 48 of 62 changes over 0.1 eV. Whether the flat cluster of six is the lower gave the observed wetting in 50 of 59 pairs, and wrongly said 'wets' in 9 and 'does not wet' in 0, while guessing that metals alone are wetted gets 50. No nitride, silica or passivated face was among these. The search can miss a form's lowest cluster, and the slab, its mesh or a sheet's cell can be too small. A search of twice the effort from another seed, on 25 random pairs whose surface mostly stays intact, ended over 0.1 eV lower for 8 of 129 structures and as much higher for 1 (by at most 1.2 eV, or 11% of that one's binding against free atoms). It found 6 forms that the first hadn't, and missed 3. With a denser mesh (and a metal one layer thicker) or a wider sheet, the binding per atom of 12 clusters of four against free atoms moved by at most 0.09 eV (2%). Heaped less flat moved by at most 0.11 eV (10% of its mean size), but for one case whose new search missed the lowest heap, by 2.0 eV."], "members": [{"member": "4H-SiC(0001), with one H on each top Si atom", "note": "The surface reacts, and a lower structure may well have been missed.", "r²SCAN+rVV10": 2.29, "PBEsol": 1.98, "rev-vdW-DF2": 2.2}, {"member": "Ag(111)", "r²SCAN+rVV10": 3.25, "RPBE": 2.92, "PBEsol": 3.42}, {"member": "Al(111)", "note": "The surface reacts, and a lower structure may well have been missed.", "r²SCAN+rVV10": -1.25, "RPBE": -1.32, "PBEsol": -1.18}, {"member": "Co(0001)", "RPBE": 1.39, "r²SCAN+rVV10": 1.6}, {"member": "Cu(100)", "r²SCAN+rVV10": 2.0, "RPBE": 1.79, "PBEsol": 2.11}, {"member": "Cu(111)", "r²SCAN+rVV10": 2.53, "RPBE": 2.25, "PBEsol": 2.71}, {"member": "Ge(100)-(2×1), with one H on each dimer atom", "note": "The surface reacts, and a lower structure may well have been missed.", "r²SCAN+rVV10": 1.3, "PBEsol": 1.14, "rev-vdW-DF2": 1.1}, {"member": "Ir(111)", "r²SCAN+rVV10": 1.78, "RPBE": 1.47, "PBEsol": 1.81}, {"member": "Mo(110)", "r²SCAN+rVV10": 0.13, "RPBE": -0.14, "PBEsol": 0.18}, {"member": "Mo(110), with half a layer of O in threefold hollows (2×1)", "note": "The surface reacts, and a lower structure may well have been missed.", "r²SCAN+rVV10": 1.14, "RPBE": 0.93, "PBEsol": 1.1}, {"member": "Pt(111)", "note": "Its own record lists doubts.", "r²SCAN+rVV10": 2.05, "RPBE": 1.78, "PBEsol": 2.19}, {"member": "Rh(111)", "note": "Its own record lists doubts.", "PBEsol": 1.98, "r²SCAN+rVV10": 1.97, "RPBE": 1.65}, {"member": "Ru(0001)", "r²SCAN+rVV10": 1.24, "RPBE": 0.95, "PBEsol": 1.26}, {"member": "Ru(0001), with a full layer of H in fcc hollows", "note": "The surface reacts, and a lower structure may well have been missed.", "r²SCAN+rVV10": 1.51, "RPBE": 1.12, "PBEsol": 1.69}, {"member": "Ru(0001), with a quarter layer of O in hcp hollows (2×2)", "note": "The surface reacts, and a lower structure may well have been missed.", "r²SCAN+rVV10": 1.71, "RPBE": 1.35, "PBEsol": 1.63}, {"member": "Si(100)-(2×1), with one Cl on each dimer atom", "note": "The cluster that the energies use lies wholly beneath the slab's top layer, so they say nothing of how the metal binds to this surface or wets it. The surface reacts, and a lower structure may well have been missed.", "r²SCAN+rVV10": 0.9, "PBEsol": 0.62, "rev-vdW-DF2": 0.92}, {"member": "Si(100)-(2×1), with one F on each dimer atom", "note": "The cluster that the energies use lies wholly beneath the slab's top layer, so they say nothing of how the metal binds to this surface or wets it. The surface reacts, and a lower structure may well have been missed.", "r²SCAN+rVV10": 1.28, "PBEsol": 1.07, "rev-vdW-DF2": 1.35}, {"member": "Si(100)-(2×1), with one H on each dimer atom", "note": "The cluster that the energies use lies wholly beneath the slab's top layer, so they say nothing of how the metal binds to this surface or wets it. The surface reacts, and a lower structure may well have been missed.", "r²SCAN+rVV10": 1.56, "PBEsol": 1.24, "rev-vdW-DF2": 1.52}, {"member": "Si(100)-(2×1), with one NH₂ and one H on each dimer, and every NH₂ on the same side of the row", "note": "The surface reacts, and a lower structure may well have been missed.", "r²SCAN+rVV10": 1.26, "PBEsol": 1.07, "rev-vdW-DF2": 1.27}, {"member": "Si(100)-(2×1), with one OH and one H on each dimer, and every OH on the same side of the row", "note": "The cluster that the energies use lies wholly beneath the slab's top layer, so they say nothing of how the metal binds to this surface or wets it. The surface reacts, and a lower structure may well have been missed.", "r²SCAN+rVV10": 1.19, "PBEsol": 0.96, "rev-vdW-DF2": 1.12}, {"member": "Si(110), with one H on each top Si atom", "note": "The surface reacts, and a lower structure may well have been missed.", "r²SCAN+rVV10": 1.29, "PBEsol": 0.9}, {"member": "Si(111), with one H on each top Si atom", "note": "The surface reacts, and a lower structure may well have been missed.", "r²SCAN+rVV10": 1.4, "PBEsol": 1.17, "rev-vdW-DF2": 1.34}, {"member": "Si₀.₅Ge₀.₅(100)-(2×1), with one H on each dimer atom", "note": "The surface reacts, and a lower structure may well have been missed.", "r²SCAN+rVV10": 1.28, "PBEsol": 0.89, "rev-vdW-DF2": 1.02}, {"member": "Ta(110)", "r²SCAN+rVV10": -0.67, "PBEsol": -0.43}, {"member": "Ti(0001)", "note": "Its own record lists doubts.", "PBEsol": -0.75, "r²SCAN+rVV10": -0.53}, {"member": "TiN(111), with a full layer of F in the places of the next N", "note": "The surface reacts, and a lower structure may well have been missed.", "r²SCAN+rVV10": 2.64, "RPBE": 2.32, "PBEsol": 2.75}, {"member": "TiN(111), with a full layer of NH in the places of the next N", "note": "A reacted structure lies 2.8 eV lower in r²SCAN+rVV10. Its own record lists doubts.", "r²SCAN+rVV10": 4.14, "RPBE": 3.54, "PBEsol": 3.96}, {"member": "TiN(111), with a full layer of O in the places of the next N", "note": "A reacted structure lies 1.4 eV lower in r²SCAN+rVV10. Its own record lists doubts.", "r²SCAN+rVV10": 4.46, "PBEsol": 4.64}, {"member": "TiN(111), with a full layer of O in the places of the next N, and H on one O in three", "note": "A reacted structure lies 3.1 eV lower in r²SCAN+rVV10. Its own record lists doubts.", "r²SCAN+rVV10": 4.55, "PBEsol": 4.67}, {"member": "W(110)", "r²SCAN+rVV10": -0.19, "RPBE": -0.44, "PBEsol": -0.08}, {"member": "W(110), with half a layer of O in threefold hollows (2×1)", "note": "The surface reacts, and a lower structure may well have been missed.", "r²SCAN+rVV10": 0.69, "RPBE": 0.47, "PBEsol": 0.76}, {"member": "a free monolayer of MoS₂, with one top S in 16 missing", "note": "Its own record lists doubts.", "r²SCAN+rVV10": 2.54, "PBEsol": 2.4, "rev-vdW-DF2": 2.39}, {"member": "bare AlN(10-10)", "r²SCAN+rVV10": 2.72, "PBEsol": 2.86, "rev-vdW-DF2": 2.61}, {"member": "bare C54-TiSi₂(001)", "note": "The surface reacts, and a lower structure may well have been missed.", "r²SCAN+rVV10": -1.78, "PBEsol": -1.48}, {"member": "bare CoSi₂(111), ending in a Si–Co–Si trilayer", "note": "The surface reacts, and a lower structure may well have been missed.", "r²SCAN+rVV10": 0.48, "RPBE": 0.24}, {"member": "bare GaN(10-10)", "r²SCAN+rVV10": 2.78, "PBEsol": 2.99, "rev-vdW-DF2": 2.66}, {"member": "bare Ge(100), with buckled dimers (p(2×2))", "note": "The surface reacts, and a lower structure may well have been missed.", "r²SCAN+rVV10": 0.72, "PBEsol": 0.52, "rev-vdW-DF2": 0.5}, {"member": "bare InP(110)", "note": "The surface reacts, and a lower structure may well have been missed.", "r²SCAN+rVV10": 0.83, "PBEsol": 0.66, "rev-vdW-DF2": 0.61}, {"member": "bare IrO₂(110)", "note": "Its own record lists doubts.", "r²SCAN+rVV10": 2.19, "RPBE": 2.1, "PBEsol": 2.49}, {"member": "bare MgO(100)", "r²SCAN+rVV10": 4.25, "PBEsol": 4.55, "rev-vdW-DF2": 4.23}, {"member": "bare NiAl(110)", "r²SCAN+rVV10": 1.66, "RPBE": 1.37}, {"member": "bare NiSi(010), in the setting Pnma, whose b is the shortest axis", "note": "The surface reacts, and a lower structure may well have been missed.", "r²SCAN+rVV10": -0.72, "RPBE": -0.71}, {"member": "bare RuAl(110)", "note": "Its own record lists doubts.", "PBEsol": 1.1, "r²SCAN+rVV10": 1.1, "RPBE": 0.82}, {"member": "bare RuO₂(110)", "note": "A reacted structure lies 1.0 eV lower in PBEsol. Its own record lists doubts.", "PBEsol": 2.81, "r²SCAN+rVV10": 2.88, "RPBE": 2.43}, {"member": "bare Si(100), with buckled dimers (p(2×2))", "note": "The surface reacts, and a lower structure may well have been missed.", "r²SCAN+rVV10": 0.12, "rev-vdW-DF2": 0.25}, {"member": "bare Si₀.₅Ge₀.₅(100), with buckled dimers (p(2×2))", "note": "The surface reacts, and a lower structure may well have been missed.", "r²SCAN+rVV10": 0.76, "PBEsol": 0.63, "rev-vdW-DF2": 0.66}, {"member": "bare TaC(100)", "r²SCAN+rVV10": 1.35, "RPBE": 1.11, "PBEsol": 1.36}, {"member": "bare TiC(100)", "r²SCAN+rVV10": 1.97, "PBEsol": 1.91}, {"member": "bare TiN(100)", "r²SCAN+rVV10": 2.42, "RPBE": 2.21, "PBEsol": 2.49}, {"member": "bare TiN(111), ending in Ti", "note": "Its own record lists doubts.", "PBEsol": -0.26, "r²SCAN+rVV10": -0.32, "RPBE": -0.64}, {"member": "bare WC(0001), ending in W", "r²SCAN+rVV10": 0.23, "RPBE": -0.03, "PBEsol": 0.25}, {"member": "bare ZrN(100)", "note": "Its own record lists doubts.", "r²SCAN+rVV10": 1.54, "RPBE": 1.42, "PBEsol": 1.72}, {"member": "bare bixbyite In₂O₃(111)", "note": "The surface reacts, and a lower structure may well have been missed.", "r²SCAN+rVV10": 2.58, "PBEsol": 2.5, "rev-vdW-DF2": 2.43}, {"member": "bare hexagonal La₂O₃(0001)", "note": "The surface reacts, and a lower structure may well have been missed.", "r²SCAN+rVV10": 3.42, "PBEsol": 3.38, "rev-vdW-DF2": 3.28}, {"member": "bare monoclinic HfO₂(-111)", "note": "In rev-vdW-DF2 its lone adatom is another, from a wider search. Its own record lists doubts.", "r²SCAN+rVV10": 3.36, "PBEsol": 3.53, "rev-vdW-DF2": 3.35}, {"member": "bare monoclinic WO₃(001)", "note": "Its own record lists doubts.", "r²SCAN+rVV10": 3.42, "PBEsol": 3.31, "rev-vdW-DF2": 3.32}, {"member": "bare monoclinic ZrO₂(-111)", "note": "Its own record lists doubts.", "r²SCAN+rVV10": 3.36, "PBEsol": 3.5, "rev-vdW-DF2": 3.31}, {"member": "bare rutile TiO₂(110)", "r²SCAN+rVV10": 3.59, "PBEsol": 3.66, "rev-vdW-DF2": 3.55}, {"member": "bare tetragonal W₂N(001), of the β-Mo₂N type", "note": "The surface reacts, and a lower structure may well have been missed.", "PBEsol": 0.05, "r²SCAN+rVV10": -0.17, "RPBE": 0.05}, {"member": "bare wurtzite ZnO(10-10)", "note": "A reacted structure lies 1.2 eV lower in r²SCAN+rVV10. Its own record lists doubts.", "r²SCAN+rVV10": 3.51, "PBEsol": 3.89, "rev-vdW-DF2": 3.54}, {"member": "bare α-Al₂O₃(0001)", "note": "Its flat form's atoms differ in height by 1.3 Å, so that form isn't a level layer.", "r²SCAN+rVV10": 3.79, "PBEsol": 4.09, "rev-vdW-DF2": 3.73}, {"member": "bare α-MoO₃(010)", "note": "Its own record lists doubts.", "r²SCAN+rVV10": 2.97, "PBEsol": 2.85, "rev-vdW-DF2": 2.8}, {"member": "bare β-Mo₂N(001)", "note": "A reacted structure lies 1.6 eV lower in PBEsol. Its own record lists doubts.", "PBEsol": 1.49, "r²SCAN+rVV10": 1.51, "RPBE": 1.37}, {"member": "bare β-Si₃N₄(0001)", "r²SCAN+rVV10": 1.19, "PBEsol": 1.19, "rev-vdW-DF2": 1.09}, {"member": "chlorinated monoclinic HfO₂(-111), with 2.3 terminal Cl and 6.9 bridging Cl per nm²", "note": "The surface reacts, and a lower structure may well have been missed.", "r²SCAN+rVV10": 2.94, "PBEsol": 2.78, "rev-vdW-DF2": 2.76}, {"member": "fluorinated α-Al₂O₃(0001), with 15.3 bridging F per nm²", "r²SCAN+rVV10": 5.29, "PBEsol": 5.59, "rev-vdW-DF2": 5.12}, {"member": "graphene", "note": "In PBEsol its lone adatom is another, from a wider search.", "r²SCAN+rVV10": 4.81, "PBEsol": 4.8, "rev-vdW-DF2": 4.54}, {"member": "hydroxylated monoclinic HfO₂(-111), with 2.3 terminal OH and 2.3 bridging OH per nm²", "note": "The surface reacts, and a lower structure may well have been missed.", "r²SCAN+rVV10": 3.08, "PBEsol": 3.16, "rev-vdW-DF2": 3.1}, {"member": "hydroxylated α-Al₂O₃(0001), with 15.3 bridging OH per nm²", "note": "Its own record lists doubts.", "r²SCAN+rVV10": 4.54, "PBEsol": 4.81, "rev-vdW-DF2": 4.42}, {"member": "monolayer 1T-HfS₂", "note": "The surface reacts, and a lower structure may well have been missed.", "r²SCAN+rVV10": 1.57, "PBEsol": 1.21, "rev-vdW-DF2": 1.38}, {"member": "monolayer 1T-PtSe₂", "note": "Its flat form's atoms differ in height by 1.5 Å, so that form isn't a level layer. A reacted structure lies 1.8 eV lower in r²SCAN+rVV10. Its own record lists doubts.", "r²SCAN+rVV10": 3.94, "PBEsol": 3.89}, {"member": "monolayer 1T-SnS₂", "note": "The surface reacts, and a lower structure may well have been missed.", "r²SCAN+rVV10": 1.05, "PBEsol": 0.81, "rev-vdW-DF2": 0.8}, {"member": "monolayer MoSe₂", "note": "Its flat form's atoms differ in height by 0.9 Å, so that form isn't a level layer. A reacted structure lies 2.9 eV lower in r²SCAN+rVV10. Its own record lists doubts.", "r²SCAN+rVV10": 4.24, "PBEsol": 4.33, "rev-vdW-DF2": 4.15}, {"member": "monolayer MoS₂", "note": "A reacted structure lies 1.2 eV lower in r²SCAN+rVV10. Its own record lists doubts.", "r²SCAN+rVV10": 3.78, "PBEsol": 3.61, "rev-vdW-DF2": 3.62}, {"member": "monolayer MoTe₂", "note": "A reacted structure lies 2.2 eV lower in r²SCAN+rVV10. Its own record lists doubts.", "r²SCAN+rVV10": 3.95, "PBEsol": 3.87, "rev-vdW-DF2": 3.78}, {"member": "monolayer WSe₂", "note": "Its flat form's atoms differ in height by 1.0 Å, so that form isn't a level layer. A reacted structure lies 2.5 eV lower in r²SCAN+rVV10. Its own record lists doubts.", "r²SCAN+rVV10": 4.38, "PBEsol": 4.48, "rev-vdW-DF2": 4.29}, {"member": "monolayer WS₂", "note": "Its flat form's atoms differ in height by 0.9 Å, so that form isn't a level layer. A reacted structure lies 2.2 eV lower in r²SCAN+rVV10. Its own record lists doubts.", "r²SCAN+rVV10": 4.29, "PBEsol": 4.31, "rev-vdW-DF2": 4.18}, {"member": "monolayer h-BN", "note": "In rev-vdW-DF2 its lone adatom is another, from a wider search.", "r²SCAN+rVV10": 4.91, "PBEsol": 5.11, "rev-vdW-DF2": 4.75}, {"member": "α-cristobalite SiO₂(101) with 2.4 OSiMe₃ and 2.4 OH per nm²", "note": "A reacted structure lies 2.4 eV lower in r²SCAN+rVV10. Its own record lists doubts.", "r²SCAN+rVV10": 4.73, "PBEsol": 5.05, "rev-vdW-DF2": 4.68}, {"member": "α-cristobalite SiO₂(101) with 4.9 Cl per nm²", "note": "A reacted structure lies 2.7 eV lower in r²SCAN+rVV10. Its own record lists doubts.", "r²SCAN+rVV10": 4.85}, {"member": "α-cristobalite SiO₂(101) with 4.9 F per nm²", "note": "A reacted structure lies 0.8 eV lower in r²SCAN+rVV10. Its own record lists doubts.", "r²SCAN+rVV10": 5.04, "PBEsol": 5.34, "rev-vdW-DF2": 5.0}, {"member": "α-cristobalite SiO₂(101) with 4.9 NH₂ per nm²", "note": "A reacted structure lies 1.1 eV lower in r²SCAN+rVV10. Its own record lists doubts.", "r²SCAN+rVV10": 4.17, "PBEsol": 4.18, "rev-vdW-DF2": 4.11}, {"member": "α-cristobalite SiO₂(101) with 4.9 Si–CH₃ per nm²", "note": "Its flat form's atoms differ in height by 0.9 Å, so that form isn't a level layer. A reacted structure lies 2.3 eV lower in r²SCAN+rVV10. Its own record lists doubts.", "r²SCAN+rVV10": 4.95, "PBEsol": 5.22, "rev-vdW-DF2": 4.82}, {"member": "α-cristobalite SiO₂(101) with 4.9 Si–H per nm²", "note": "The surface reacts, and a lower structure may well have been missed.", "r²SCAN+rVV10": 2.9, "PBEsol": 2.9, "rev-vdW-DF2": 2.85}, {"member": "α-cristobalite SiO₂(101) with 4.9 single silanols per nm²", "note": "Its flat form's atoms differ in height by 0.9 Å, so that form isn't a level layer. A reacted structure lies 0.9 eV lower in r²SCAN+rVV10. Its own record lists doubts.", "r²SCAN+rVV10": 4.73, "PBEsol": 4.98, "rev-vdW-DF2": 4.62}, {"member": "β-Si₃N₄(0001) with 6.0 Si–H and 6.0 NH per nm²", "note": "The surface reacts, and a lower structure may well have been missed.", "r²SCAN+rVV10": 2.49, "PBEsol": 2.45, "rev-vdW-DF2": 2.42}, {"member": "β-Si₃N₄(10-10) with 4.5 NH₂ and 4.5 NH per nm²", "note": "A reacted structure lies 1.0 eV lower in r²SCAN+rVV10. Its own record lists doubts.", "r²SCAN+rVV10": 4.11, "PBEsol": 4.22, "rev-vdW-DF2": 3.92}]}, {"quantity": "heaped less flat, for the whole cluster (positive if flat is lower), in eV", "methods_and_checks": ["Slab DFT in our DFT code, on the lowest flat and heaped clusters that a search with learned potentials and DFT found. Each semilocal method relaxed those, and any hybrid's or VASP's values are single points. A positive binding is a gain. One that breaks or much stretches a bond of the slab counts as reacted, and is used only where no other was found, or where most clusters react. A cluster is heaped if an atom sits on top of others, or stands over 1.2 Å above one and clearly further from the slab, so an upright one counts. Any other is called flat, and can be tilted, puckered or even three-dimensional. Either may be a saddle. This method missed our own marks against measurements. In r²SCAN+rVV10, dimers' binding on metals had a median error of 47% (0.09 eV; always guessing the measured median gives 34%), too strong in 6 of 14, with the right sign in 10 of 11 changes over 0.1 eV. Lone atoms' binding, nearly all on metals, had a median error of 26% (0.53 eV; always guessing the measured median gives 15%), too strong in 21 of 26, with the right sign in 48 of 62 changes over 0.1 eV. Whether the flat cluster of six is the lower gave the observed wetting in 50 of 59 pairs, and wrongly said 'wets' in 9 and 'does not wet' in 0, while guessing that metals alone are wetted gets 50. No nitride, silica or passivated face was among these. The search can miss a form's lowest cluster, and the slab, its mesh or a sheet's cell can be too small. A search of twice the effort from another seed, on 25 random pairs whose surface mostly stays intact, ended over 0.1 eV lower for 8 of 129 structures and as much higher for 1 (by at most 1.2 eV, or 11% of that one's binding against free atoms). It found 6 forms that the first hadn't, and missed 3. With a denser mesh (and a metal one layer thicker) or a wider sheet, the binding per atom of 12 clusters of four against free atoms moved by at most 0.09 eV (2%). Heaped less flat moved by at most 0.11 eV (10% of its mean size), but for one case whose new search missed the lowest heap, by 2.0 eV."], "members": [{"member": "Ag(111)", "r²SCAN+rVV10": 1.65, "RPBE": 1.13, "PBEsol": 1.69}, {"member": "Co(0001)", "RPBE": 2.35, "r²SCAN+rVV10": 3.04}, {"member": "Cu(100)", "r²SCAN+rVV10": 2.45, "RPBE": 1.89, "PBEsol": 2.61}, {"member": "Cu(111)", "r²SCAN+rVV10": 2.29, "RPBE": 1.71, "PBEsol": 2.33}, {"member": "Ir(111)", "r²SCAN+rVV10": 2.28, "RPBE": 1.8, "PBEsol": 2.42}, {"member": "Mo(110)", "r²SCAN+rVV10": 4.28, "RPBE": 3.79, "PBEsol": 4.59}, {"member": "Pt(111)", "note": "Its own record lists doubts.", "r²SCAN+rVV10": 2.14, "RPBE": 1.54, "PBEsol": 2.12}, {"member": "Rh(111)", "note": "Its own record lists doubts.", "PBEsol": 2.2, "r²SCAN+rVV10": 2.1, "RPBE": 1.57}, {"member": "Ru(0001)", "r²SCAN+rVV10": 2.91, "RPBE": 2.45, "PBEsol": 3.17}, {"member": "Ta(110)", "r²SCAN+rVV10": 5.19, "PBEsol": 5.36}, {"member": "TiN(111), with a full layer of O in the places of the next N", "note": "A reacted structure lies 1.4 eV lower in r²SCAN+rVV10. Its own record lists doubts.", "r²SCAN+rVV10": 0.32, "PBEsol": 0.58}, {"member": "TiN(111), with a full layer of O in the places of the next N, and H on one O in three", "note": "A reacted structure lies 3.1 eV lower in r²SCAN+rVV10. Its own record lists doubts.", "r²SCAN+rVV10": 0.06, "PBEsol": 0.3}, {"member": "W(110)", "r²SCAN+rVV10": 4.6, "RPBE": 4.1, "PBEsol": 4.86}, {"member": "bare AlN(10-10)", "r²SCAN+rVV10": 1.63, "PBEsol": 1.69, "rev-vdW-DF2": 1.63, "HSE06+D3(BJ)": 1.7}, {"member": "bare GaN(10-10)", "r²SCAN+rVV10": 1.99, "PBEsol": 1.95, "rev-vdW-DF2": 1.98, "HSE06+D3(BJ)": 2.02}, {"member": "bare IrO₂(110)", "note": "Its own record lists doubts.", "r²SCAN+rVV10": 2.33, "RPBE": 1.44, "PBEsol": 2.07}, {"member": "bare MgO(100)", "r²SCAN+rVV10": 0.11, "PBEsol": 0.05, "rev-vdW-DF2": -0.14, "HSE06+D3(BJ)": 0.16}, {"member": "bare NiAl(110)", "r²SCAN+rVV10": 2.67, "RPBE": 2.27}, {"member": "bare RuAl(110)", "note": "Its own record lists doubts.", "PBEsol": 3.43, "r²SCAN+rVV10": 3.29, "RPBE": 2.79}, {"member": "bare RuO₂(110)", "note": "A reacted structure lies 1.0 eV lower in PBEsol. Its own record lists doubts.", "PBEsol": 1.79, "RPBE": 1.44}, {"member": "bare TaC(100)", "r²SCAN+rVV10": 2.73, "RPBE": 2.18, "PBEsol": 3.13}, {"member": "bare TiC(100)", "r²SCAN+rVV10": 2.71, "PBEsol": 3.02}, {"member": "bare TiN(100)", "r²SCAN+rVV10": 1.18, "RPBE": 0.67, "PBEsol": 1.56}, {"member": "bare WC(0001), ending in W", "r²SCAN+rVV10": 4.45, "RPBE": 3.92, "PBEsol": 4.77}, {"member": "bare ZrN(100)", "note": "Its own record lists doubts.", "r²SCAN+rVV10": 1.71, "RPBE": 1.15, "PBEsol": 2.0}, {"member": "bare monoclinic WO₃(001)", "note": "Its own record lists doubts.", "r²SCAN+rVV10": 0.5, "PBEsol": 0.65, "rev-vdW-DF2": 0.53, "HSE06+D3(BJ)": 0.38}, {"member": "bare monoclinic ZrO₂(-111)", "note": "Its own record lists doubts.", "r²SCAN+rVV10": 1.88, "PBEsol": 1.98, "rev-vdW-DF2": 1.74, "HSE06+D3(BJ)": 1.69}, {"member": "bare rutile TiO₂(110)", "r²SCAN+rVV10": 1.41, "PBEsol": 1.72, "rev-vdW-DF2": 1.28, "HSE06+D3(BJ)": 1.43}, {"member": "bare wurtzite ZnO(10-10)", "note": "A reacted structure lies 1.2 eV lower in r²SCAN+rVV10. Its own record lists doubts.", "r²SCAN+rVV10": 1.19, "PBEsol": 0.85, "rev-vdW-DF2": 0.82, "HSE06+D3(BJ)": 1.14}, {"member": "bare α-Al₂O₃(0001)", "note": "Its flat form's atoms differ in height by 1.3 Å, so that form isn't a level layer.", "r²SCAN+rVV10": 0.85, "PBEsol": 0.73, "rev-vdW-DF2": 0.66, "HSE06+D3(BJ)": 0.8}, {"member": "bare α-MoO₃(010)", "note": "Its own record lists doubts.", "r²SCAN+rVV10": 1.88, "PBEsol": 1.88, "rev-vdW-DF2": 1.8, "HSE06+D3(BJ)": 1.97}, {"member": "bare β-Mo₂N(001)", "note": "A reacted structure lies 1.6 eV lower in PBEsol. Its own record lists doubts.", "PBEsol": 2.09, "r²SCAN+rVV10": 1.73, "RPBE": 1.19}, {"member": "bare β-Si₃N₄(0001)", "r²SCAN+rVV10": 4.05, "PBEsol": 4.73, "rev-vdW-DF2": 4.23, "HSE06+D3(BJ)": 4.03}, {"member": "fluorinated α-Al₂O₃(0001), with 15.3 bridging F per nm²", "r²SCAN+rVV10": -0.16, "PBEsol": -0.17, "rev-vdW-DF2": -0.1, "HSE06+D3(BJ)": -0.06}, {"member": "graphene", "note": "In PBEsol its lone adatom is another, from a wider search.", "r²SCAN+rVV10": -0.37, "PBEsol": -0.44, "rev-vdW-DF2": -0.45}, {"member": "monolayer 1T-PtSe₂", "note": "Its flat form's atoms differ in height by 1.5 Å, so that form isn't a level layer. A reacted structure lies 1.8 eV lower in r²SCAN+rVV10. Its own record lists doubts.", "r²SCAN+rVV10": 0.19, "HSE06+D3(BJ)": 0.32}, {"member": "monolayer MoSe₂", "note": "Its flat form's atoms differ in height by 0.9 Å, so that form isn't a level layer. A reacted structure lies 2.9 eV lower in r²SCAN+rVV10. Its own record lists doubts.", "r²SCAN+rVV10": -0.13, "PBEsol": 0.14, "rev-vdW-DF2": -0.05, "HSE06+D3(BJ)": 0.08}, {"member": "monolayer MoS₂", "note": "A reacted structure lies 1.2 eV lower in r²SCAN+rVV10. Its own record lists doubts.", "r²SCAN+rVV10": 0.68, "rev-vdW-DF2": 0.85, "HSE06+D3(BJ)": 0.91}, {"member": "monolayer MoTe₂", "note": "A reacted structure lies 2.2 eV lower in r²SCAN+rVV10. Its own record lists doubts.", "r²SCAN+rVV10": 0.14, "PBEsol": 0.68, "rev-vdW-DF2": 0.37, "HSE06+D3(BJ)": 0.3}, {"member": "monolayer WSe₂", "note": "Its flat form's atoms differ in height by 1.0 Å, so that form isn't a level layer. A reacted structure lies 2.5 eV lower in r²SCAN+rVV10. Its own record lists doubts.", "r²SCAN+rVV10": -0.26, "PBEsol": -0.09, "rev-vdW-DF2": -0.17, "HSE06+D3(BJ)": -0.06}, {"member": "monolayer WS₂", "note": "Its flat form's atoms differ in height by 0.9 Å, so that form isn't a level layer. A reacted structure lies 2.2 eV lower in r²SCAN+rVV10. Its own record lists doubts.", "r²SCAN+rVV10": -0.1, "PBEsol": 0.24, "rev-vdW-DF2": 0.04, "HSE06+D3(BJ)": 0.09}, {"member": "monolayer h-BN", "note": "In rev-vdW-DF2 its lone adatom is another, from a wider search.", "r²SCAN+rVV10": -0.47, "PBEsol": -0.2, "rev-vdW-DF2": -0.48, "HSE06+D3(BJ)": -0.49}, {"member": "α-cristobalite SiO₂(101) with 2.4 OSiMe₃ and 2.4 OH per nm²", "note": "A reacted structure lies 2.4 eV lower in r²SCAN+rVV10. Its own record lists doubts.", "r²SCAN+rVV10": 0.08, "PBEsol": 0.11, "rev-vdW-DF2": -0.06, "HSE06+D3(BJ)": 0.02}, {"member": "α-cristobalite SiO₂(101) with 4.9 Cl per nm²", "note": "A reacted structure lies 2.7 eV lower in r²SCAN+rVV10. Its own record lists doubts.", "r²SCAN+rVV10": 0.55, "HSE06+D3(BJ)": 0.52}, {"member": "α-cristobalite SiO₂(101) with 4.9 F per nm²", "note": "A reacted structure lies 0.8 eV lower in r²SCAN+rVV10. Its own record lists doubts.", "r²SCAN+rVV10": 0.21, "PBEsol": 0.23, "rev-vdW-DF2": 0.05, "HSE06+D3(BJ)": 0.08}, {"member": "α-cristobalite SiO₂(101) with 4.9 NH₂ per nm²", "note": "A reacted structure lies 1.1 eV lower in r²SCAN+rVV10. Its own record lists doubts.", "r²SCAN+rVV10": 0.32, "PBEsol": 0.63, "rev-vdW-DF2": 0.29, "HSE06+D3(BJ)": 0.22}, {"member": "α-cristobalite SiO₂(101) with 4.9 Si–CH₃ per nm²", "note": "Its flat form's atoms differ in height by 0.9 Å, so that form isn't a level layer. A reacted structure lies 2.3 eV lower in r²SCAN+rVV10. Its own record lists doubts.", "r²SCAN+rVV10": -0.37, "PBEsol": -0.23, "rev-vdW-DF2": -0.3, "HSE06+D3(BJ)": -0.31}, {"member": "α-cristobalite SiO₂(101) with 4.9 single silanols per nm²", "note": "Its flat form's atoms differ in height by 0.9 Å, so that form isn't a level layer. A reacted structure lies 0.9 eV lower in r²SCAN+rVV10. Its own record lists doubts.", "r²SCAN+rVV10": -0.26, "rev-vdW-DF2": -0.27, "HSE06+D3(BJ)": -0.25}]}]}